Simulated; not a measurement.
{"formula": "TaVGe", "space_group": "P-62m", "property": "Bader charges", "method": {"name": "r²SCAN, with Bader's analysis of the density", "program": "our DFT code", "known_error": "In our tests on over 100 crystals, our DFT code's and VASP's mean charges of an element differed by 0.01 e in the median, and by about 0.3 e at most, in perchlorates, where our DFT code's match a calculation with all the electrons."}, "notes": ["A Bader charge is not an oxidation state: in a salt it's usually smaller, and in an alloy it also counts how the atoms share the space.", "Our own script averages the atoms' charges, and gives any maximum of the density on a bond between two like atoms of a non-metal or metalloid to those atoms.", "Electrons between the atoms, as in an electride, count as an atom's unless the density has a maximum there.", "The values leave out spin–orbit coupling.", "The remaining notes are on the crystal's structure and ground state.", "r²SCAN can give a metal moments that are too large, or that the real one lacks, and can choose the wrong order."], "caution": "The crystal's structure or ground state is in some doubt; see the notes after the results.", "values": {"mean_charges_e": {"Ta": 0.79, "V": 0.71, "Ge": -1.5}, "mean_basin_volumes_Å3": {"Ta": 16.2, "V": 11.4, "Ge": 18.5}}, "structure": {"cell": {"a": 6.79, "c": 3.461}, "sites": [["Ta", "3f", 0.4076, 0, 0], ["V", "3g", 0.7439, 0, 0.5], ["Ge", "1a", 0, 0, 0], ["Ge", "2d", "1/3", "2/3", 0.5]], "relaxed_in": "r²SCAN", "starting_structure": "a guess, made by putting other elements into another crystal's structure, and relaxing or resizing it with learned potentials"}, "ground_state": {"method": "r²SCAN", "program": "our DFT code", "energy_above_hull_meV_per_atom": 43, "magnetic_order": "ferromagnetic"}, "notes_on_the_results": {"notes": ["The remaining notes are on the crystal's structure and ground state.", "The crystal lies 43 meV per atom above another structure of this formula, one built by analogy with a form of TaFeGe, in space group Pnma."]}, "run_times": {"this_property": ["Our DFT code, r²SCAN single point with Bader charges (9 atoms, 896 k-points, spin-polarised): 4.1 min on 4 vCPUs (Intel Xeon)."]}}